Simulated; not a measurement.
{"material": "TiSi2", "structure_type": "C49", "space_group": "Cmcm (63)", "method": "Plane-wave PAW DFT, on a perfect, fully ordered crystal. r²SCAN, PBEsol and RPBE each relaxed it at 0 K within its space group, and searched its primitive cell for a lower electronic or magnetic state. Each keeps its own lattice. The main method is r²SCAN, whose lattice and moments any further method takes, with no such search. Spin–orbit coupling is left out unless it's named. The values are thermal means at 295 K over the interpolated bands' Fermi surface, of both spins. ρλ is the resistivity times the mean free path if every state has the same path, and at equal specularity and reflection a lower one usually means that walls and grain boundaries cost less. Its mean is that of the mean conductivity. The ballistic conductance is per area of the named plane. Sheets are counted in the double-zone scheme where the space group sticks bands together. These values have no lab check of their own.", "conventional_cell_by_method": {"r²SCAN": {"a_A": 3.527, "b_A": 13.5142, "c_A": 3.565}, "PBEsol": {"a_A": 3.5151, "b_A": 13.3481, "c_A": 3.5569}, "RPBE": {"a_A": 3.5697, "b_A": 13.6729, "c_A": 3.5987}}, "primitive_cell_in_r²SCAN": {"vectors_A": [[1.7635, -6.7571, 0.0], [1.7635, 6.7571, 0.0], [0.0, 0.0, 3.565]], "fractional_sites": [["Ti", 0.8968, 0.1032, 0.75], ["Ti", 0.1032, 0.8968, 0.25], ["Si", 0.5583, 0.4417, 0.75], ["Si", 0.4417, 0.5583, 0.25], ["Si", 0.2497, 0.7503, 0.75], ["Si", 0.7503, 0.2497, 0.25]]}, "by_method": {"r²SCAN": {"rho_lambda_1e-16_ohm_m2": {"along a": 18.8, "along b": 42.3, "along c": 18.1, "mean": 22.7}, "ballistic_conductance_1e15_S_m2": {"(001)": 0.375, "(100)": 0.363, "(010)": 0.218, "(110)": 0.356, "(101)": 0.379, "(011)": 0.368, "(111)": 0.375, "mean over all planes": 0.33}, "area_of_both_spins_per_A2": 13.4, "mean_speed_1e5_m_s": 5.11, "states_per_eV_and_atom": 0.249}, "PBEsol": {"rho_lambda_1e-16_ohm_m2": {"along a": 17.2, "along b": 40.0, "along c": 17.1, "mean": 21.2}, "ballistic_conductance_1e15_S_m2": {"(001)": 0.402, "(100)": 0.397, "(010)": 0.233, "(110)": 0.39, "(101)": 0.406, "(011)": 0.394, "(111)": 0.401, "mean over all planes": 0.354}, "area_of_both_spins_per_A2": 14.4, "mean_speed_1e5_m_s": 4.98, "states_per_eV_and_atom": 0.266}, "RPBE": {"rho_lambda_1e-16_ohm_m2": {"along a": 19.8, "along b": 41.7, "along c": 19.1, "mean": 23.6}, "ballistic_conductance_1e15_S_m2": {"(001)": 0.357, "(100)": 0.346, "(010)": 0.215, "(110)": 0.341, "(101)": 0.362, "(011)": 0.352, "(111)": 0.359, "mean over all planes": 0.318}, "area_of_both_spins_per_A2": 12.9, "mean_speed_1e5_m_s": 4.73, "states_per_eV_and_atom": 0.265}, "r²SCAN with spin–orbit coupling": {"rho_lambda_1e-16_ohm_m2": {"along a": 18.8, "along b": 42.2, "along c": 18.2, "mean": 22.8}, "ballistic_conductance_1e15_S_m2": {"(001)": 0.374, "(100)": 0.362, "(010)": 0.218, "(110)": 0.356, "(101)": 0.378, "(011)": 0.368, "(111)": 0.374, "mean over all planes": 0.329}, "area_of_both_spins_per_A2": 13.4, "mean_speed_1e5_m_s": 5.1, "states_per_eV_and_atom": 0.249}, "LAK": {"rho_lambda_1e-16_ohm_m2": {"along a": 18.7, "along b": 43.4, "along c": 17.7, "mean": 22.6}, "ballistic_conductance_1e15_S_m2": {"(001)": 0.382, "(100)": 0.365, "(010)": 0.216, "(110)": 0.358, "(101)": 0.383, "(011)": 0.375, "(111)": 0.379, "mean over all planes": 0.332}, "area_of_both_spins_per_A2": 13.5, "mean_speed_1e5_m_s": 5.25, "states_per_eV_and_atom": 0.244}, "TASK": {"rho_lambda_1e-16_ohm_m2": {"along a": 19.0, "along b": 45.0, "along c": 17.7, "mean": 22.9}, "ballistic_conductance_1e15_S_m2": {"(001)": 0.38, "(100)": 0.359, "(010)": 0.209, "(110)": 0.353, "(101)": 0.379, "(011)": 0.373, "(111)": 0.375, "mean over all planes": 0.328}, "area_of_both_spins_per_A2": 13.4, "mean_speed_1e5_m_s": 5.42, "states_per_eV_and_atom": 0.234}, "HSE06": {"rho_lambda_1e-16_ohm_m2": {"along a": 19.5, "along b": 44.2, "along c": 18.4, "mean": 23.4}, "ballistic_conductance_1e15_S_m2": {"(001)": 0.366, "(100)": 0.349, "(010)": 0.207, "(110)": 0.343, "(101)": 0.37, "(011)": 0.359, "(111)": 0.366, "mean over all planes": 0.321}, "area_of_both_spins_per_A2": 13.1, "mean_speed_1e5_m_s": 5.96, "states_per_eV_and_atom": 0.208}}, "mean_rho_lambda": {"range_across_methods_as_percent_of_their_mean": 11.0, "over_copper's_in_the_same_functional": {"r²SCAN": 3.46, "PBEsol": 3.24, "RPBE": 3.41, "r²SCAN with spin–orbit coupling": 3.46, "LAK": 3.42, "TASK": 3.48, "HSE06": 3.55}}, "sheets_in_r²SCAN_at_0_K_with_at_least_1_percent_of_the_area": [{"copies": 1, "form": "open", "percent_of_the_area": 50.0, "mean_speed_1e5_m_s": 5.34}, {"copies": 1, "form": "open", "percent_of_the_area": 21.0, "mean_speed_1e5_m_s": 4.83}, {"copies": 2, "form": "open", "percent_of_the_area": 27.0, "mean_speed_1e5_m_s": 4.66}, {"copies": 2, "form": "closed, around electrons", "percent_of_the_area": 1.9, "mean_speed_1e5_m_s": 4.64}], "percent_of_the_projected_states_within_0.1_eV_of_the_Fermi_level_in_r²SCAN": {"Ti p": 1, "Ti d": 72, "Si s": 3, "Si p": 21, "Si d": 4}, "run_times": ["r²SCAN relaxation of the crystal, with a search for lower electronic states, in the DFT code (6 atoms): 120 s on 16 vCPUs (AMD EPYC).", "PBEsol relaxation of the crystal, with a search for lower electronic states, in the DFT code (6 atoms): 53 s on 32 vCPUs (AMD EPYC).", "RPBE relaxation of the crystal, with a search for lower electronic states, in the DFT code (6 atoms): 75 s on 32 vCPUs (AMD EPYC).", "r²SCAN Fermi surface, in the DFT code (6 atoms): 20 s on 16 vCPUs (AMD EPYC).", "PBEsol Fermi surface, in the DFT code (6 atoms): 10 s on 16 vCPUs (AMD EPYC).", "RPBE Fermi surface, in the DFT code (6 atoms): 11 s on 16 vCPUs (AMD EPYC).", "r²SCAN with spin–orbit coupling Fermi surface, in the DFT code (6 atoms): 35 s on 16 vCPUs (AMD EPYC).", "LAK Fermi surface, in the DFT code (6 atoms): 22 s on 16 vCPUs (AMD EPYC).", "TASK Fermi surface, in the DFT code (6 atoms): 16 s on 16 vCPUs (AMD EPYC).", "HSE06 Fermi surface, in the DFT code (6 atoms): 29 s on 16 vCPUs (AMD EPYC)."]}